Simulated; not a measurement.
{"series": "Pairs of Al on a site of Ge with a defect on a site of Ge in quartz-type GeO2, at the charge -1", "what_changes": "the partner", "about": "These values are gathered from the members' own records, and the series may have further members that aren't given here. A pair of members is compared in the methods that have both. The methods disagree on it if two put it in opposite orders, each by more than any stated margin, and it's otherwise too close to tell if one is within that margin. Signs are counted likewise. A percentage is null where the mean size is within the margin. Agreement between methods doesn't show that they're right.", "quantities": [{"quantity": "the relaxation volume with the Fermi level tied to the valence band's edge, in Å³", "methods_and_checks": ["Plane-wave PAW DFT, from supercells' stresses, with each method on its own lattice. Against measurements, and as a share of their mean size, HSE06 missed the volumes of 12 dopants in Si, Ge, GaAs and diamond by 20% on average, the pressure shifts of 16 levels in Si, Ge, GaAs and InP by 19%, and the traceless dipoles of 6 defects in Si and diamond by 26%, with every clear sign right. Most of those levels' shifts are largely the band's own. No other host was checked, and so no oxide or nitride."], "members": [{"member": "Al on a site of Ge", "HSE06": 11.0, "DD-r²SCAN": 9.5, "r²SCAN": 8.1}, {"member": "Y on a site of Ge", "HSE06": 28.2, "DD-r²SCAN": 24.7, "r²SCAN": 20.6, "HSEsol": 23.7}], "agreement": {"margin": 0.7, "all methods": {"on_each_member's_sign": {"agree": 2, "disagree": 0}, "on_each_pair's_order": {"agree": 1, "disagree": 0}}, "DD-r²SCAN against HSE06": {"on_each_member's_sign": {"agree": 2, "disagree": 0}, "on_each_pair's_order": {"agree": 1, "disagree": 0}, "mean_difference": -2.5, "mean_absolute_difference_as_percent_of_the_mean_size": 12.8, "mean_absolute_difference_in_changes_between_members_as_percent_of_their_mean_size": 11.6}, "r²SCAN against HSE06": {"on_each_member's_sign": {"agree": 2, "disagree": 0}, "on_each_pair's_order": {"agree": 1, "disagree": 0}, "mean_difference": -5.25, "mean_absolute_difference_as_percent_of_the_mean_size": 26.8, "mean_absolute_difference_in_changes_between_members_as_percent_of_their_mean_size": 27.3}}}]}